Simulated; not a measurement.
{"reaction": "WCl5 + SiCl2 → W(SiCl3)Cl4", "what": "Insertion in the gas: SiCl2 inserts into the W–Cl bond.", "about": "One reaction of two uncharged molecules in the gas. The first is a precursor for atomic layer or chemical vapour deposition, a fragment of one or the product of its earlier exchanges, and the other a co-reactant, etchant, by-product or radical that it may meet. Such reactions run where doses overlap, and are only analogues of those on a surface. The reaction was listed by rule, so the same pair may react faster in another way, and its molecules may never have been made. Each is taken as a monomer, though some, such as BH3 and many of Al's, dimerise. Formulas show which atoms are joined, and no multiple bonds.", "method": {"program": "PySCF 2.15.1, in Gaussian basis sets with density fitting. Elements beyond Kr have scalar-relativistic core potentials, and lighter ones no relativity.", "search": "The learned potential OrbMol-v2 searched each molecule's shapes, conformers and spins. It sought the path from random guesses with the bonds half made, and by drawing the free molecules together, and followed each saddle down on both sides. Isomers of one complex are taken to interconvert freely.", "structures": "The lowest few forms of each molecule and the lowest path's saddles were relaxed in ωB97X-D3(BJ), in def2-TZVP with def2-SVP on C and H. So were that path's intermediates, and the reactants' complex and the deepest one where the potential binds them by over 34 kJ/mol, in one whole spin. That functional also gave the harmonic vibrations (by finite differences), the dipoles, the Mayer bond orders and the Hirshfeld charges, whose free atoms are spherical, spin-restricted Hartree–Fock ones.", "energies": "Single points on those structures in def2-TZVPD, with no counterpoise correction. ωB97M-V is the main method, and each molecule has the spin that is lowest in it. Open shells are unrestricted, and so is a singlet saddle, pair's complex or molecule with a partly filled d shell, where ωB97X-D3(BJ) finds that lower. Those states were tested for stability only in that functional, from which the others start. The d⁰ molecules of Cr, Ru and Os were tested too, unless a doubt says otherwise, but are taken as open shells only where all four functionals prefer that by 8 kJ/mol or more, since exact exchange favours it. Other singlet molecules are restricted and untested. r²SCAN has no exact exchange, and usually puts barriers too low. Spin–orbit coupling is left out, but for the levels of free O, OH and halogen atoms, which are from separate first-order PBE0 runs in our DFT code.", "CCSD(T)": "On restricted Hartree–Fock orbitals with a frozen core, in def2-TZVPP, plus MP2's change on going to def2-QZVPP. It isn't extrapolated to a complete basis. Transition metals' outer s and p shells, and the d shells of Ga to Br and In to I, are correlated in these valence bases with no counterpoise correction, which overbinds their saddles and complexes (by up to 26 kJ/mol, or 39%, in a few tests in MP2).", "thermal_terms": "Ideal gases at 1 bar, of rigid rotors with unscaled harmonic vibrations, each in one conformer. The entropy of modes under about 100 cm⁻¹ is damped by Grimme's formula. All the methods share these terms.", "rates": "Transition-state theory from the free reactants over each saddle, with Eckart's tunnelling. That is in series with their meeting, as hard spheres 5 Å across, and with the products' parting, by detailed balance with such a meeting (or for a single product, with its falling apart at kT/h). They're forward rates, in the limit of high pressure, with any complex in a steady state. An error of 10 kJ/mol changes one eightfold at 300 °C. The shared entropies' error can be tenfold too, and isn't in the spread."}, "known_errors": ["Against measurements on small molecules, ωB97M-V missed three of our five marks. Its reaction enthalpies are off by 7 kJ/mol on average (8%) in 27 cases with no transition metal, which passed, and by 20 (24%) in 14 with one, which missed. Its 16 rates of abstraction are off threefold on average, which passed. Its 12 other rates are off twentyfold, and their changes between like cases by 106%, which missed. The worst are its only two of transition metals: Ti(NMe2)4 with NH3 is ten million times too slow, for no known reason, and Fe(CO)4 with H2, which changes spin, 20,000 times too fast. Its 20 activation energies are off by 7 kJ/mol (42%), which missed. In that order CCSD(T), which lacks that Ti case, is off by 6%, 16%, elevenfold, eightfold and 21%. Four more cases have no calculated rate. Nearly all the rates are of silanes and germanes, and none is of Mo, W, Ru, Rh or Ir, nor of an exchange between centres, a silylation, an addition to an oxo or a transfer of O.", "In 47 random cases with a rate, most of them small, a separate search from other random starts gave one over ten times higher in 1 (2%), by 300,000 times, and over ten times lower in 2.", "DFT refines only the potential's lowest saddle for a stage, unless that fails. "], "molecules": {"WCl5": {"spin": "doublet", "reacting_bonds": ["W–Cl 2.30 Å, order 1.10"], "charges_e": ["W +0.51"], "dipole_D": 0.77, "symmetry_number": 6}, "SiCl2": {"spin": "singlet", "dipole_D": 0.89, "symmetry_number": 2}, "W(SiCl3)Cl4": {"spin": "doublet", "reacting_bonds": ["W–Si 2.49 Å, order 0.86", "Si–Cl 2.02 Å, order 1.27"], "charges_e": ["W +0.36", "Si +0.24"], "dipole_D": 1.17, "symmetry_number": 1}}, "the_parted_bond_in_the_product": "W–Cl 4.01 Å, order 0.03", "reaction_enthalpy_at_298_K_kJ_mol": {"ωB97M-V": -152.2, "PW6B95-D3(BJ)": -159.0, "PBE0-D3(BJ)": -167.7, "r²SCAN-D4": -159.3, "CCSD(T)": -157.3, "range": "15.5 kJ/mol, 10% of their mean size", "signs": "agree"}, "of_which_zero_point_kJ_mol": 7.0, "reaction_entropy_at_298_K_J_mol_K": -174.3, "ωB97M-V_reaction_free_energy_at_1_bar_kJ_mol": {"100 °C": -86.7, "200 °C": -68.7, "300 °C": -51.0, "400 °C": -33.3}, "paths": [{"whole_spin": "doublet", "tries": 64, "path": "The lowest found. A lower one may exist.", "stages": [{"no_barrier": "On the potential the free reactants can fall together into the product with no barrier. ωB97X-D3(BJ) single points at 22 places on that approach, from +7 to -209 kJ/mol over those molecules in their lowest spins, show none over 4 kJ/mol, though one between two of them wouldn't show, and that functional and basis tend to bind more than ωB97M-V does."}], "lowest_complexes_found": [{"what": "the reactants' complex", "enthalpy_over_the_free_reactants_at_298_K_kJ_mol": {"ωB97M-V": -55.9, "PW6B95-D3(BJ)": -63.6, "PBE0-D3(BJ)": -64.7, "r²SCAN-D4": -58.5, "range": "8.8 kJ/mol, 15% of their mean size", "signs": "agree"}, "entropy_at_298_K_J_mol_K": -163.9, "parting": ["W–Cl 2.49 Å, order 0.56"], "forming": ["W–Si 3.49 Å, order 0.00", "Si–Cl 2.34 Å, order 0.67"], "other_bonds_between_the_two": ["W–Cl 2.49 Å, order 0.56"], "charge_on_the_first_reactants_atoms_e": 0.03, "spin_on_them": 0.95}]}], "rates": {"no_saddle": "The methods enter only by the reaction's free energy, so their agreement says nothing of the rate's error.", "°C": [100, 200, 300, 400], "log10_rate_constant_cm3_per_molecule_and_s": {"hard spheres": [-9.6, -9.5, -9.5, -9.5]}, "ωB97M-V_log10_chance_per_collision": [0.0, 0.0, 0.0, 0.0], "ωB97M-V_limited_at_300_°C_by": "the reactants' meeting, so this is only a ceiling, and the need to line up can make the real rate far lower"}, "doubts": ["A single product has to lose its energy in collisions, so at a reactor's low pressure the rate can be far lower, or the product may fall apart in another way.", "An open 5d shell has strong spin–orbit coupling, which is left out, and can move these energies by tens of kJ/mol."], "notes_on_the_results": {"doubts": ["In the product an atom bridges the metal and a Si (Si–Cl 2.09 Å, order 1.01), which its formula doesn't show."]}, "run_times": ["search over shapes, conformers and spins, with the learned potential OrbMol-v2, 3 runs (3 to 9 atoms): 10 to 28 s each on 4 vCPUs (AMD EPYC).", "ωB97X-D3(BJ) relaxations and vibrations, and single points in four functionals, in PySCF, 2 runs (6 to 9 atoms): 1,793 to 2,886 s each on 16 vCPUs (AMD EPYC).", "ωB97X-D3(BJ) relaxations and vibrations, and single points in four functionals, in PySCF (3 atoms): 74 s on 4 vCPUs (AMD EPYC).", "search for a reaction's path, with the learned potential OrbMol-v2 (9 atoms): 125 s on 16 vCPUs (AMD EPYC).", "ωB97X-D3(BJ) single points along a path, in PySCF (9 atoms): 2,508 s on 16 vCPUs (AMD EPYC).", "ωB97X-D3(BJ) relaxation of a complex, its vibrations, and single points in four functionals, in PySCF (9 atoms): 1,881 s on 16 vCPUs (Intel Xeon).", "CCSD(T) in a triple-zeta basis, and MP2 in that and a quadruple-zeta one, in PySCF (6 atoms): 5,439 s on 16 vCPUs (AMD EPYC).", "CCSD(T) in a triple-zeta basis, and MP2 in that and a quadruple-zeta one, in PySCF (3 atoms): 32 s on 4 vCPUs (AMD EPYC).", "CCSD(T) in PySCF, with no result as it passed its time limit: 24,004 s on 32 vCPUs (AMD EPYC).", "CCSD(T) in a triple-zeta basis, and MP2 in that and a quadruple-zeta one, in PySCF (9 atoms): 23,675 s on 60 vCPUs (AMD EPYC)."]}